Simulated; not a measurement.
{"series": "Paramagnetic defects on a site of Zr in monoclinic ZrO₂, at the charge -3", "what_changes": "what is there (a small v is a vacancy)", "about": "These values are gathered from the members' own records, and the series may have further members that aren't given here. A pair of members is compared in the methods that have both. The methods disagree on it if two put it in opposite orders, each by more than any stated margin, and it's otherwise too close to tell if one is within that margin. Signs are counted likewise. A percentage is null where the mean size is within the margin. Agreement between methods doesn't show that they're right.", "quantities": [{"quantity": "the principal hyperfine coupling of ¹⁷O, for the shell and along the axis where it's largest in HSE06, in MHz", "methods_and_checks": ["These are calculated by DFT in VASP, in HSE06, a dielectric-dependent PBE0, r²SCAN and PBEsol, all at HSE06's static structure, with no spin–orbit coupling. Even in the hybrids, a small isotropic part can be off by tens of per cent or more for that reason, as each record's tests on radicals show. Each cell has one k-point. For the same spin density a coupling goes as 1/S. Against measured couplings, HSE06's median error in size was 7% for nuclei other than transition-metal guests' own, which passed our check, and 39% for those, which missed it: d³ and d⁵ ions were too small, and the d⁷ and d⁸ ions of Co, Ni and Cu too large."], "members": [{"member": "Os_Zr, S = 1/2", "note": "a small coupling of Zr is rough; the PAW file's error in its metal's a is large; never the lowest charge", "HSE06": -22.6, "DD-PBE0": -22.8, "r²SCAN": -30.6, "PBEsol": -23.8}, {"member": "Pd_Zr, S = 1/2", "note": "a small coupling of Zr is rough", "HSE06": -77.3, "DD-PBE0": -77.4, "r²SCAN": -81.8, "PBEsol": -77.1}, {"member": "Pt_Zr, S = 1/2", "note": "a small coupling of Zr is rough; the PAW file's error in its metal's a is large; never the lowest charge", "HSE06": -134.0, "DD-PBE0": -132.0, "r²SCAN": -137.0, "PBEsol": -119.0}, {"member": "Ru_Zr, S = 1/2", "note": "a small coupling of Zr is rough; never the lowest charge", "HSE06": -24.4, "DD-PBE0": -24.8, "r²SCAN": -27.9, "PBEsol": -27.1}, {"member": "Tc_Zr, S = 1", "note": "another state is close; a small coupling of Zr is rough; never the lowest charge", "HSE06": -16.4, "DD-PBE0": -16.6, "r²SCAN": -18.3, "PBEsol": -17.6}, {"member": "v_Zr, S = 1/2", "note": "a small coupling of Zr is rough; never the lowest charge", "HSE06": -285.0, "DD-PBE0": -276.0, "r²SCAN": -320.0, "PBEsol": -224.0}], "agreement": {"margin": 1.0, "all methods": {"on_each_member's_sign": {"agree": 6, "disagree": 0}, "on_each_pair's_order": {"agree": 14, "disagree": 1}}, "DD-PBE0 against HSE06": {"on_each_member's_sign": {"agree": 6, "disagree": 0}, "on_each_pair's_order": {"agree": 15, "disagree": 0}, "mean_difference": 1.68, "mean_absolute_difference_as_percent_of_the_mean_size": 2.1, "mean_absolute_difference_in_changes_between_members_as_percent_of_their_mean_size": 3.1}, "r²SCAN against HSE06": {"on_each_member's_sign": {"agree": 6, "disagree": 0}, "on_each_pair's_order": {"agree": 14, "disagree": 1}, "mean_difference": -9.32, "mean_absolute_difference_as_percent_of_the_mean_size": 10.0, "mean_absolute_difference_in_changes_between_members_as_percent_of_their_mean_size": 10.5}, "PBEsol against HSE06": {"on_each_member's_sign": {"agree": 6, "disagree": 0}, "on_each_pair's_order": {"agree": 15, "disagree": 0}, "mean_difference": 11.8, "mean_absolute_difference_as_percent_of_the_mean_size": 14.5, "mean_absolute_difference_in_changes_between_members_as_percent_of_their_mean_size": 21.3}}}, {"quantity": "the principal hyperfine coupling of ⁹¹Zr, for the shell and along the axis where it's largest in HSE06, in MHz", "methods_and_checks": ["These are calculated by DFT in VASP, in HSE06, a dielectric-dependent PBE0, r²SCAN and PBEsol, all at HSE06's static structure, with no spin–orbit coupling. Even in the hybrids, a small isotropic part can be off by tens of per cent or more for that reason, as each record's tests on radicals show. Each cell has one k-point. For the same spin density a coupling goes as 1/S. Against measured couplings, HSE06's median error in size was 7% for nuclei other than transition-metal guests' own, which passed our check, and 39% for those, which missed it: d³ and d⁵ ions were too small, and the d⁷ and d⁸ ions of Co, Ni and Cu too large."], "members": [{"member": "Os_Zr, S = 1/2", "note": "a small coupling of Zr is rough; the PAW file's error in its metal's a is large; never the lowest charge", "HSE06": -6.95, "DD-PBE0": -7.22, "r²SCAN": -7.17, "PBEsol": -9.22}, {"member": "Pd_Zr, S = 1/2", "note": "a small coupling of Zr is rough", "HSE06": -3.18, "DD-PBE0": -3.12, "r²SCAN": -3.37, "PBEsol": -5.32}, {"member": "Pt_Zr, S = 1/2", "note": "a small coupling of Zr is rough; the PAW file's error in its metal's a is large; never the lowest charge", "HSE06": 2.98, "DD-PBE0": 2.83, "r²SCAN": 2.94, "PBEsol": 2.23}, {"member": "Ru_Zr, S = 1/2", "note": "a small coupling of Zr is rough; never the lowest charge", "HSE06": 3.3, "DD-PBE0": 3.54, "r²SCAN": 3.51, "PBEsol": 4.24}, {"member": "Tc_Zr, S = 1", "note": "another state is close; a small coupling of Zr is rough; never the lowest charge", "HSE06": -6.64, "DD-PBE0": -6.92, "r²SCAN": -6.34, "PBEsol": -8.55}, {"member": "v_Zr, S = 1/2", "note": "a small coupling of Zr is rough; never the lowest charge", "HSE06": -16.3, "DD-PBE0": -16.9, "r²SCAN": -16.9, "PBEsol": -18.5}], "agreement": {"margin": 1.0, "all methods": {"on_each_member's_sign": {"agree": 6, "disagree": 0}, "on_each_pair's_order": {"agree": 13, "disagree": 0, "too_close_to_tell": 2}}, "DD-PBE0 against HSE06": {"on_each_member's_sign": {"agree": 6, "disagree": 0}, "on_each_pair's_order": {"agree": 13, "disagree": 0, "too_close_to_tell": 2}, "mean_difference": -0.167, "mean_absolute_difference_as_percent_of_the_mean_size": 4.1, "mean_absolute_difference_in_changes_between_members_as_percent_of_their_mean_size": 4.1}, "r²SCAN against HSE06": {"on_each_member's_sign": {"agree": 6, "disagree": 0}, "on_each_pair's_order": {"agree": 13, "disagree": 0, "too_close_to_tell": 2}, "mean_difference": -0.09, "mean_absolute_difference_as_percent_of_the_mean_size": 4.0, "mean_absolute_difference_in_changes_between_members_as_percent_of_their_mean_size": 4.5}, "PBEsol against HSE06": {"on_each_member's_sign": {"agree": 6, "disagree": 0}, "on_each_pair's_order": {"agree": 13, "disagree": 0, "too_close_to_tell": 2}, "mean_difference": -1.39, "mean_absolute_difference_as_percent_of_the_mean_size": 25.9, "mean_absolute_difference_in_changes_between_members_as_percent_of_their_mean_size": 15.7}}}]}